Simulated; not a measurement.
{"formula": "Fr2KH3", "space_group": "Immm", "property": "Bader charges", "method": {"name": "r²SCAN+rVV10, with Bader's analysis of the density", "program": "our DFT code", "known_error": "In our tests on over 100 crystals, our DFT code's and VASP's mean charges of an element differed by 0.01 e in the median, and by about 0.3 e at most, in perchlorates, where our DFT code's match a calculation with all the electrons."}, "notes": ["A Bader charge is not an oxidation state: in a salt it's usually smaller, and in an alloy it also counts how the atoms share the space.", "Our own script averages the atoms' charges, and gives any maximum of the density on a bond between two like atoms of a non-metal or metalloid to those atoms.", "The values leave out spin–orbit coupling.", "The remaining notes are on the crystal's structure and ground state.", "Nearly all the compounds of Fr from which the hull is built are copies of like elements' compounds, so a missing competing phase is likelier than usual.", "The gap in r²SCAN+rVV10 is typically 20 to 30% too narrow, by our tests."], "values": {"mean_charges_e": {"Fr": 0.75, "K": 0.8, "H": -0.76}, "mean_basin_volumes_Å3": {"Fr": 45.2, "K": 25.1, "H": 20.0}}, "structure": {"cell": {"a": 4.271, "b": 6.215, "c": 13.226}, "sites": [["Fr", "4i", 0, 0, 0.3307], ["K", "2a", 0, 0, 0], ["H", "2d", 0.5, 0, 0.5], ["H", "4j", 0.5, 0, 0.1422]], "relaxed_in": "r²SCAN+rVV10", "starting_structure": "a guess, made by putting other elements into another crystal's structure, with its cell estimated from like compounds, by learned potentials and a fit to DFT's volumes"}, "ground_state": {"method": "r²SCAN+rVV10", "program": "our DFT code", "energy_above_hull_meV_per_atom": 23, "magnetic_order": "none"}, "run_times": {"this_property": ["Our DFT code, r²SCAN+rVV10 single point with Bader charges (6 atoms, 240 k-points): 33 s on 4 vCPUs (Intel Xeon)."]}}